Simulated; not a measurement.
{"series": "Mg clusters on bare ZrN(100)", "what_changes": "the number of atoms", "about": "These values are gathered from the members' own records, and the series may have further members that aren't given here. A pair of members is compared in the methods that have both. The methods disagree on it if two put it in opposite orders, each by more than any stated margin, and it's otherwise too close to tell if one is within that margin. Signs are counted likewise. A percentage is null where the mean size is within the margin. Agreement between methods doesn't show that they're right.", "quantities": [{"quantity": "binding of the last atom, against a lone adatom, in eV", "methods_and_checks": ["Slab DFT in our DFT code, on the lowest flat and heaped clusters that a search with learned potentials and DFT found. Each semilocal method relaxed those, and any hybrid's or VASP's values are single points. A positive binding is a gain. One that breaks or much stretches a bond of the slab counts as reacted, and is used only where no other was found, or where most clusters react. A cluster is heaped if an atom sits on top of others, or stands over 1.2 Å above one and clearly further from the slab, so an upright one counts. Any other is called flat, and can be tilted, puckered or even three-dimensional. Either may be a saddle. This method missed our own marks against measurements. In r²SCAN+rVV10, dimers' binding on metals had a median error of 47% (0.09 eV; always guessing the measured median gives 34%), too strong in 6 of 14, with the right sign in 10 of 11 changes over 0.1 eV. Lone atoms' binding, nearly all on metals, had a median error of 26% (0.53 eV; always guessing the measured median gives 15%), too strong in 21 of 26, with the right sign in 48 of 62 changes over 0.1 eV. Whether the flat cluster of six is the lower gave the observed wetting in 50 of 59 pairs, and wrongly said 'wets' in 9 and 'does not wet' in 0, while guessing that metals alone are wetted gets 50. No nitride, silica or passivated face was among these. The search can miss a form's lowest cluster, and the slab, its mesh or a sheet's cell can be too small. A search of twice the effort from another seed, on 25 random pairs whose surface mostly stays intact, ended over 0.1 eV lower for 8 of 129 structures and as much higher for 1 (by at most 1.2 eV, or 11% of that one's binding against free atoms). It found 6 forms that the first hadn't, and missed 3. With a denser mesh (and a metal one layer thicker) or a wider sheet, the binding per atom of 12 clusters of four against free atoms moved by at most 0.09 eV (2%). Heaped less flat moved by at most 0.11 eV (10% of its mean size), but for one case whose new search missed the lowest heap, by 2.0 eV."], "members": [{"member": "2 atoms", "r²SCAN+rVV10": 0.46, "RPBE": 0.41, "PBEsol": 0.43}, {"member": "3 atoms", "note": "Its own record lists doubts.", "r²SCAN+rVV10": 0.48, "RPBE": 0.45, "PBEsol": 0.52}, {"member": "4 atoms", "note": "Its own record lists doubts.", "r²SCAN+rVV10": 0.87, "RPBE": 0.81, "PBEsol": 0.93}, {"member": "5 atoms", "note": "Its own record lists doubts.", "r²SCAN+rVV10": 0.52, "RPBE": 0.55, "PBEsol": 0.59}, {"member": "6 atoms", "note": "Its own record lists doubts.", "r²SCAN+rVV10": 1.0, "RPBE": 0.98, "PBEsol": 1.02}], "agreement": {"margin": 0.05, "all methods": {"on_each_member's_sign": {"agree": 5, "disagree": 0}, "on_each_pair's_order": {"agree": 8, "disagree": 0, "too_close_to_tell": 2}}, "RPBE against r²SCAN+rVV10": {"on_each_member's_sign": {"agree": 5, "disagree": 0}, "on_each_pair's_order": {"agree": 8, "disagree": 0, "too_close_to_tell": 2}, "mean_difference": -0.026, "mean_absolute_difference_as_percent_of_the_mean_size": 5.7, "mean_absolute_difference_in_changes_between_members_as_percent_of_their_mean_size": 14.3}, "PBEsol against r²SCAN+rVV10": {"on_each_member's_sign": {"agree": 5, "disagree": 0}, "on_each_pair's_order": {"agree": 8, "disagree": 0, "too_close_to_tell": 2}, "mean_difference": 0.032, "mean_absolute_difference_as_percent_of_the_mean_size": 6.6, "mean_absolute_difference_in_changes_between_members_as_percent_of_their_mean_size": 16.3}}}, {"quantity": "energy per atom over the bulk metal, in eV", "methods_and_checks": ["Slab DFT in our DFT code, on the lowest flat and heaped clusters that a search with learned potentials and DFT found. Each semilocal method relaxed those, and any hybrid's or VASP's values are single points. A positive binding is a gain. One that breaks or much stretches a bond of the slab counts as reacted, and is used only where no other was found, or where most clusters react. A cluster is heaped if an atom sits on top of others, or stands over 1.2 Å above one and clearly further from the slab, so an upright one counts. Any other is called flat, and can be tilted, puckered or even three-dimensional. Either may be a saddle. This method missed our own marks against measurements. In r²SCAN+rVV10, dimers' binding on metals had a median error of 47% (0.09 eV; always guessing the measured median gives 34%), too strong in 6 of 14, with the right sign in 10 of 11 changes over 0.1 eV. Lone atoms' binding, nearly all on metals, had a median error of 26% (0.53 eV; always guessing the measured median gives 15%), too strong in 21 of 26, with the right sign in 48 of 62 changes over 0.1 eV. Whether the flat cluster of six is the lower gave the observed wetting in 50 of 59 pairs, and wrongly said 'wets' in 9 and 'does not wet' in 0, while guessing that metals alone are wetted gets 50. No nitride, silica or passivated face was among these. The search can miss a form's lowest cluster, and the slab, its mesh or a sheet's cell can be too small. A search of twice the effort from another seed, on 25 random pairs whose surface mostly stays intact, ended over 0.1 eV lower for 8 of 129 structures and as much higher for 1 (by at most 1.2 eV, or 11% of that one's binding against free atoms). It found 6 forms that the first hadn't, and missed 3. With a denser mesh (and a metal one layer thicker) or a wider sheet, the binding per atom of 12 clusters of four against free atoms moved by at most 0.09 eV (2%). Heaped less flat moved by at most 0.11 eV (10% of its mean size), but for one case whose new search missed the lowest heap, by 2.0 eV."], "members": [{"member": "2 atoms", "r²SCAN+rVV10": 0.31, "RPBE": 0.52, "PBEsol": 0.43}, {"member": "3 atoms", "note": "Its own record lists doubts.", "r²SCAN+rVV10": 0.23, "RPBE": 0.44, "PBEsol": 0.33}, {"member": "4 atoms", "note": "Its own record lists doubts.", "r²SCAN+rVV10": 0.08, "RPBE": 0.31, "PBEsol": 0.18}, {"member": "5 atoms", "note": "Its own record lists doubts.", "r²SCAN+rVV10": 0.07, "RPBE": 0.29, "PBEsol": 0.15}, {"member": "6 atoms", "note": "Its own record lists doubts.", "r²SCAN+rVV10": -0.02, "RPBE": 0.2, "PBEsol": 0.06}], "agreement": {"margin": 0.04, "all methods": {"on_each_member's_sign": {"agree": 4, "disagree": 0, "too_close_to_tell": 1}, "on_each_pair's_order": {"agree": 9, "disagree": 0, "too_close_to_tell": 1}}, "RPBE against r²SCAN+rVV10": {"on_each_member's_sign": {"agree": 4, "disagree": 0, "too_close_to_tell": 1}, "on_each_pair's_order": {"agree": 9, "disagree": 0, "too_close_to_tell": 1}, "mean_difference": 0.218, "mean_absolute_difference_as_percent_of_the_mean_size": 153.5, "mean_absolute_difference_in_changes_between_members_as_percent_of_their_mean_size": 6.1}, "PBEsol against r²SCAN+rVV10": {"on_each_member's_sign": {"agree": 4, "disagree": 0, "too_close_to_tell": 1}, "on_each_pair's_order": {"agree": 9, "disagree": 0, "too_close_to_tell": 1}, "mean_difference": 0.096, "mean_absolute_difference_as_percent_of_the_mean_size": 67.6, "mean_absolute_difference_in_changes_between_members_as_percent_of_their_mean_size": 12.2}}}, {"quantity": "heaped less flat, for the whole cluster (positive if flat is lower), in eV", "methods_and_checks": ["Slab DFT in our DFT code, on the lowest flat and heaped clusters that a search with learned potentials and DFT found. Each semilocal method relaxed those, and any hybrid's or VASP's values are single points. A positive binding is a gain. One that breaks or much stretches a bond of the slab counts as reacted, and is used only where no other was found, or where most clusters react. A cluster is heaped if an atom sits on top of others, or stands over 1.2 Å above one and clearly further from the slab, so an upright one counts. Any other is called flat, and can be tilted, puckered or even three-dimensional. Either may be a saddle. This method missed our own marks against measurements. In r²SCAN+rVV10, dimers' binding on metals had a median error of 47% (0.09 eV; always guessing the measured median gives 34%), too strong in 6 of 14, with the right sign in 10 of 11 changes over 0.1 eV. Lone atoms' binding, nearly all on metals, had a median error of 26% (0.53 eV; always guessing the measured median gives 15%), too strong in 21 of 26, with the right sign in 48 of 62 changes over 0.1 eV. Whether the flat cluster of six is the lower gave the observed wetting in 50 of 59 pairs, and wrongly said 'wets' in 9 and 'does not wet' in 0, while guessing that metals alone are wetted gets 50. No nitride, silica or passivated face was among these. The search can miss a form's lowest cluster, and the slab, its mesh or a sheet's cell can be too small. A search of twice the effort from another seed, on 25 random pairs whose surface mostly stays intact, ended over 0.1 eV lower for 8 of 129 structures and as much higher for 1 (by at most 1.2 eV, or 11% of that one's binding against free atoms). It found 6 forms that the first hadn't, and missed 3. With a denser mesh (and a metal one layer thicker) or a wider sheet, the binding per atom of 12 clusters of four against free atoms moved by at most 0.09 eV (2%). Heaped less flat moved by at most 0.11 eV (10% of its mean size), but for one case whose new search missed the lowest heap, by 2.0 eV."], "members": [{"member": "4 atoms", "note": "Its own record lists doubts.", "r²SCAN+rVV10": 1.76, "RPBE": 1.03, "PBEsol": 1.52}, {"member": "5 atoms", "note": "Its own record lists doubts.", "r²SCAN+rVV10": 0.92, "RPBE": 0.51, "PBEsol": 0.76}, {"member": "6 atoms", "note": "Its own record lists doubts.", "r²SCAN+rVV10": 1.39, "RPBE": 0.93, "PBEsol": 1.2}], "agreement": {"margin": 0.05, "all methods": {"on_each_member's_sign": {"agree": 3, "disagree": 0}, "on_each_pair's_order": {"agree": 3, "disagree": 0}}, "RPBE against r²SCAN+rVV10": {"on_each_member's_sign": {"agree": 3, "disagree": 0}, "on_each_pair's_order": {"agree": 3, "disagree": 0}, "mean_difference": -0.533, "mean_absolute_difference_as_percent_of_the_mean_size": 39.3, "mean_absolute_difference_in_changes_between_members_as_percent_of_their_mean_size": 38.1}, "PBEsol against r²SCAN+rVV10": {"on_each_member's_sign": {"agree": 3, "disagree": 0}, "on_each_pair's_order": {"agree": 3, "disagree": 0}, "mean_difference": -0.197, "mean_absolute_difference_as_percent_of_the_mean_size": 14.5, "mean_absolute_difference_in_changes_between_members_as_percent_of_their_mean_size": 9.5}}}]}